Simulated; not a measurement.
{"material": "Fm-3m Rh(110) on F-43m BeS(110)", "family": "metals on semiconductors and insulators", "design": {"substrate": "BeS", "film": "Rh", "fit": 1}, "method": "One abrupt interface between two stoichiometric slabs in vacuum, at 0 K, with the film strained to the substrate. Indices are on the axes of each space group's standard setting. Each crystal was relaxed beforehand in r²SCAN+rVV10 in VASP. The learned potential PET-MAD ranked its faces and endings, and with D3 chose the arrangement, and but for magnetic metals and some other magnets set the film's thinning and inner displacements and each slab's far face, which DFT holds as they are. r²SCAN+rVV10 in our DFT code (PAW, 480 eV, dipole correction) relaxed up to 6 Å on each side of the interface, and the same atoms of each slab alone, for up to three pairs of endings. The values are those of the pair with the highest work of separation less the cost of its two cuts, which is the potential's less what the bare slabs gain in DFT. Band edges are those of the unstrained bulk crystals in HSE06, plus any spin–orbit shift from r²SCAN in VASP, lined up by the atoms' potentials in each slab's middle, and followed to the interface along any field there.", "check_against_measurements": {"summary": "The barriers were compared with published measurements on 249 pairs, whatever face was measured and with a pair's two barriers related by its measured gap, and were 0.45 eV off for electrons and 0.53 for holes (root mean square), with the largest misses on wide gaps. Their differences between two substrates under one metal beat predicting none, though for electrons only narrowly without the gaps of over 5 eV, but those between two metals on one substrate didn't: they were 0.44 eV off against 0.38, though 70% of those measured at 0.2 eV or more had the right sign. The works were compared with those of 62 pairs, mostly from liquid drops on ceramics or glass and then raised by 28% (the median by which the solid metals' calculated surface energies exceed their liquids' measured surface tensions), and were 0.76 J/m² too high on average, most of all on nitrides, SiC and diamond, and their differences were worse than predicting none (1.04 against 0.54 J/m²). The dipole is unchecked. Where two metals' barriers were calculated to differ by 0.65 eV or more, the measured difference was typically a third of that, so a ranking of metals is the calculation's, and may not hold in real contacts. The 25 electron barriers that were calculated at 0.6 eV or less, with 1.5 eV or more for holes, were 0.5 eV too low on average. About a fifth of the library was added after this comparison: most of its magnets, ordered alloys and semimetals, every crystal of over 24 atoms, and those with Pr, Nd or a noble gas. Eleven electron barriers with those metals, seven of them Cr's, were then 0.77 eV off, or 0.43 without Cr on BN, which was 2.2 eV too low. Three more were stopped unfinished.", "properties": {"electron barrier": {"bar": "missed, with an error in a change of substrate of 0.63 eV, against a bar of 0.40 and 1.31 for predicting no change", "least_change_taken_as_resolved": "0.65 eV"}, "hole barrier": {"bar": "missed, with an error in a change of substrate of 0.80 eV, against a bar of 0.40 and 1.71 for predicting no change", "least_change_taken_as_resolved": "0.8 eV"}}, "failed": {"a barrier's change between two metals on one substrate": "an error of 0.44 eV, against a bar of 0.40 and 0.38 for predicting no change", "work of separation": "an error in a change of 1.04 J/m², against a bar of 0.45 and 0.54 for predicting no change"}}, "known_limit": "Against measurements of liquid metals on crystals with a gap, this method's works of separation did worse than predicting no change. They are those of ideal, clean faces, and can be many times the measured ones, above all on diamond, SiC and nitrides. Our DFT code often warns that a k-mesh, which is shifted off Γ, lacks the crystal's symmetry. For 107 bulk crystals with that warning, the HSE06 gaps were within 0.1 eV of VASP's. Its effect on the slabs is untested.", "warnings": ["Nothing tests how far the two crystals would react in time, or whether this interface could be grown. Other faces, endings or oxygen contents can give very different values."], "substrate": {"formula": "BeS", "space_group": "F-43m", "lattice_lengths_A": [4.865, 4.865, 4.865], "face": "(110)", "cells_in_the_ending": 1, "outer_planes_before_relaxing": "BeS, BeS at 1.7 Å", "on_the_relaxed_bare_face": "each element's outermost atom lies at a depth of 0.0 Å for S and 0.5 Å for Be", "hse06_gap_eV": 4.08, "r2scan_rvv10_gap_without_spin_orbit_coupling_eV": 3.53, "spin_orbit_coupling_included": false, "bare_ionisation_energy_eV": 7.18, "bare_electron_affinity_eV": 3.1}, "film": {"formula": "Rh", "space_group": "Fm-3m", "lattice_lengths_A": [3.795, 3.795, 3.795], "face": "(110)", "cells_in_the_ending": 1, "outer_planes_before_relaxing": "Rh, Rh at 1.3 Å, Rh at 2.7 Å", "note": "The lattice lengths are the unstrained crystal's, and the bare levels the strained film's.", "bare_work_function_eV": 4.54}, "fit": "3 cells of Rh(110) on 2 of BeS(110), with [1-1-2] along [001], in 33.5 Å² and 71 atoms; the film is strained by +4.7% and +4.7% in the plane and −2.2% along its normal", "values": {"electron_barrier_eV": 1.9, "hole_barrier_eV": 2.18, "work_of_separation_J_per_m2": 1.79, "shortest_distance_across_A": 2.27, "interface_dipole_eV": -0.46}, "standard_errors": {}, "definitions": {"electron_barrier_eV": "The substrate's conduction edge less the Fermi level.", "hole_barrier_eV": "The Fermi level less the substrate's valence edge.", "work_of_separation_J_per_m2": "The energy to part the interface into two relaxed slabs, with the film still strained.", "shortest_distance_across_A": "The shortest distance between an atom of the substrate and one of the film.", "interface_dipole_eV": "How far joining raises the film's levels against the substrate's, from where a common vacuum level puts them."}, "search": ["the learned potential PET-MAD, with D3's dispersion, relaxed 32 placings, and has a work of separation of 1.85 J/m² for this one", "BeS ends, before relaxing and in one cell of its face, in BeS, BeS at 1.7 Å"], "other_endings": [], "bonding": "shortest distance across 2.27 Å (Rh–S, the film's atom first); contacts within 1.17 times their covalent radii and 0.7 Å of both atoms' shortest: Rh–S 12.0 per nm² at 2.27–2.32 Å, Rh–Be 14.9 per nm² at 2.27–2.61 Å", "structure": {"cell_A": [[0.0, 4.865, 0.0], [-6.88, 0.0, 0.0], [0.0, 0.0, 43.2]], "symbols": "Be S Be S Be S Be S Be S Be S Be S Be S Be S Be S Be S Be S Be S Be S Be S Be S Be S Be S Be S Be S Be S Be S Rh Rh Rh Rh Rh Rh Rh Rh Rh Rh Rh Rh Rh Rh Rh Rh Rh Rh Rh Rh Rh Rh Rh Rh Rh Rh Rh", "substrate_atoms": 44, "positions_from_the_learned_potential_A": [[-3.44, 4.53, 7.54], [-1.72, 3.59, 7.05], [-1.72, 2.43, 8.8], [-3.44, 1.22, 8.86], [-3.44, 4.86, 10.58], [-1.72, 3.64, 10.55], [-1.72, 2.43, 12.28], [-3.44, 1.22, 12.28], [-3.44, 0.0, 14.0], [-1.72, 3.65, 14.0], [-1.72, 2.43, 15.72], [-3.44, 1.22, 15.72], [-3.44, 0.0, 17.44], [-1.72, 3.65, 17.44], [-1.72, 2.43, 19.16], [-3.44, 1.22, 19.16], [-3.45, 0.0, 20.87], [-1.73, 3.67, 20.86], [-1.7, 2.41, 22.51], [-3.43, 1.25, 22.62], [-3.74, 0.43, 24.48], [-1.51, 3.44, 24.29], [-0.0, 4.53, 7.54], [-5.16, 3.59, 7.05], [-5.16, 2.43, 8.8], [-6.88, 1.22, 8.86], [-6.88, 4.86, 10.58], [-5.16, 3.64, 10.55], [-5.16, 2.43, 12.28], [0.0, 1.22, 12.28], [-6.88, 0.0, 14.0], [-5.16, 3.65, 14.0], [-5.16, 2.43, 15.72], [-6.88, 1.22, 15.72], [-6.88, 0.0, 17.44], [-5.16, 3.65, 17.44], [-5.16, 2.43, 19.16], [-6.88, 1.22, 19.16], [-6.88, 4.85, 20.83], [-5.15, 3.65, 20.87], [-5.16, 2.43, 22.55], [-6.87, 1.21, 22.53], [-0.33, 0.27, 24.35], [-5.01, 3.62, 24.32], [-0.96, 1.88, 36.15], [-0.97, 4.32, 35.03], [-3.26, 3.52, 33.67], [-0.97, 4.32, 32.34], [-0.97, 1.88, 31.06], [-0.97, 4.3, 29.75], [-0.97, 1.86, 28.45], [-1.01, 4.35, 27.15], [-0.97, 1.87, 25.9], [-3.26, 3.5, 36.15], [-3.26, 1.08, 35.03], [-5.55, 0.27, 33.67], [-3.26, 1.07, 32.34], [-3.26, 3.51, 31.06], [-3.26, 1.08, 29.75], [-3.27, 3.48, 28.39], [-3.24, 1.05, 27.11], [-3.23, 3.49, 25.8], [-5.55, 0.26, 36.15], [-5.55, 2.7, 35.03], [-0.96, 1.89, 33.67], [-5.56, 2.7, 32.34], [-5.56, 0.26, 31.06], [-5.56, 2.71, 29.74], [-5.54, 0.32, 28.44], [-5.55, 2.69, 27.12], [-5.58, 0.3, 25.92]], "relaxed_positions_A": [[-3.44, 4.53, 7.54], [-1.72, 3.59, 7.05], [-1.72, 2.43, 8.8], [-3.44, 1.22, 8.86], [-3.44, 4.86, 10.58], [-1.72, 3.64, 10.55], [-1.72, 2.43, 12.28], [-3.44, 1.22, 12.28], [-3.44, 0.0, 14.0], [-1.72, 3.65, 14.0], [-1.72, 2.43, 15.72], [-3.44, 1.22, 15.72], [-3.44, 0.0, 17.44], [-1.72, 3.65, 17.44], [-1.72, 2.43, 19.16], [-3.44, 1.22, 19.16], [-3.45, 0.01, 20.9], [-1.73, 3.67, 20.85], [-1.71, 2.42, 22.51], [-3.43, 1.25, 22.64], [-3.66, 0.5, 24.58], [-1.49, 3.42, 24.31], [-0.0, 4.53, 7.54], [-5.16, 3.59, 7.05], [-5.16, 2.43, 8.8], [-6.88, 1.22, 8.86], [-6.88, 4.86, 10.58], [-5.16, 3.64, 10.55], [-5.16, 2.43, 12.28], [0.0, 1.22, 12.28], [-6.88, 0.0, 14.0], [-5.16, 3.65, 14.0], [-5.16, 2.43, 15.72], [-6.88, 1.22, 15.72], [-6.88, 0.0, 17.44], [-5.16, 3.65, 17.44], [-5.16, 2.43, 19.16], [-6.88, 1.22, 19.16], [-6.88, 4.85, 20.85], [-5.16, 3.65, 20.87], [-5.16, 2.44, 22.58], [-6.88, 1.21, 22.54], [-0.35, 0.27, 24.38], [-4.97, 3.68, 24.3], [-0.97, 1.85, 36.17], [-0.97, 4.29, 35.04], [-3.26, 3.48, 33.69], [-0.97, 4.29, 32.35], [-0.97, 1.85, 31.08], [-0.97, 4.27, 29.8], [-0.96, 1.83, 28.47], [-0.98, 4.31, 27.19], [-0.97, 1.86, 25.93], [-3.26, 3.47, 36.17], [-3.26, 1.04, 35.04], [-5.55, 0.24, 33.69], [-3.26, 1.04, 32.35], [-3.26, 3.47, 31.08], [-3.26, 1.05, 29.79], [-3.26, 3.45, 28.42], [-3.24, 1.01, 27.11], [-3.24, 3.46, 25.83], [-5.55, 0.23, 36.17], [-5.55, 2.67, 35.04], [-0.97, 1.86, 33.69], [-5.56, 2.66, 32.35], [-5.56, 0.23, 31.08], [-5.55, 2.68, 29.79], [-5.56, 0.26, 28.46], [-5.56, 2.67, 27.16], [-5.58, 0.25, 25.95]], "largest_force_eV_per_A": 0.024}, "run_times": ["structure search with the learned potential PET-MAD and D3 (71 atoms): 143 s on 16 vCPUs (AMD EPYC).", "r²SCAN+rVV10 potentials and edges of a bulk crystal in our DFT code (2 atoms): 4 s on 16 vCPUs (AMD EPYC).", "HSE06 band edges of a bulk crystal in our DFT code (2 atoms): 6 s on 16 vCPUs (AMD EPYC).", "r²SCAN+rVV10 relaxation of a slab in our DFT code, 3 runs (27 to 71 atoms): 24 to 179 s each on 16 vCPUs (AMD EPYC, Intel Xeon).", "r²SCAN+rVV10 single point of a slab in our DFT code, 3 runs (27 to 71 atoms): 25 to 139 s each on 16 vCPUs (AMD EPYC, Intel Xeon)."]}